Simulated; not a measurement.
{"property": "segregation of a dopant, solute or vacancy to a planar fault", "host": "InAs", "host_structure": "zinc-blende", "fault": "coherent twin boundary on (1 1 1)", "guest": "Sb on a site of In, neutral", "series": ["Guests on sites of In at the coherent twin boundary on (1 1 1) in zinc-blende InAs"], "definition": "A segregation energy is that of the cell with the guest at a site, less that with it at the reference, 8.4 Å from the fault's middle. A negative one means that the fault binds the guest. The twin is a rotated one, which keeps the crystal's polarity. The record is for this charge alone, which needn't be the stable one.", "method": "r²SCAN, with plane waves and PAW, in a fixed periodic cell of 240 sites, in which the faults lie 18 Å apart and the guest 15.0 Å from its images. The learned potential PET-MAD, which knows no charge, relaxed 20 starts, with the guest or its neighbours pushed off each site. r²SCAN relaxed every atom, from each ideal site, and from six pushes of the guest or a neighbour, shaken and without symmetry. The plane waves faded out smoothly about a cutoff of 390 eV, with Gaussian smearing of 0.01 eV, and energies are taken to zero width. The k-mesh was 2×2×1, shifted off Γ. The DFT code's search for lower electronic states ran on each final structure, and included magnetic ones. HSE06 and PBEsol repeated the main sites as single points on r²SCAN's structures, at 300 and 300 eV. The structures were scaled by 0.996 for PBEsol, which brings the pure host to that functional's own volume. There is no spin–orbit coupling, and no vibration or temperature. Neighbours are listed out to 3.23 Å, or to 1.22 times the nearest one's distance if that is more.", "known_errors": "No segregation energy has been checked against a measurement. Wider or longer cells moved ten guests' energies by 0.003 eV (3%) on average, and at most by 0.019. A search with about three times the starts, and harder shakes, changed one of 32 cases drawn at random by over 0.01 eV: an interstitial H, by 0.08. None of those guests had a lone pair.", "segregation_energy_on_the_site_nearest_the_fault's_middle_eV": {"r2SCAN": -0.029, "HSE06": -0.027, "PBEsol": -0.03}, "agreement": "The methods agree on the sign. They span 0.003, or 10% of their mean size.", "lowest_site_near_the_fault": {"height_ang": 2.21, "segregation_energy_eV": {"r2SCAN": -0.063, "HSE06": -0.061, "PBEsol": -0.064}}, "sites": [{"height_ang": -1.33, "segregation_energy_eV": {"r2SCAN": -0.029, "HSE06": -0.027, "PBEsol": -0.03}, "r2SCAN": {"without_the_guest": {"stacking": "hexagonal", "neighbours_ang": "3 As at 2.647, 1 As at 2.654", "bader_charge_e": 0.85}, "neighbours_ang": "3 As at 2.775, 1 As at 2.819", "move_off_the_site_ang": 0.02, "bader_charge_e": 0.61, "gap_on_a_mesh_that_misses_the_band_edges_eV": 0.43}}, {"height_ang": 2.21, "segregation_energy_eV": {"r2SCAN": -0.063, "HSE06": -0.061, "PBEsol": -0.064}, "r2SCAN": {"without_the_guest": {"stacking": "cubic", "neighbours_ang": "4 As at 2.645", "bader_charge_e": 0.85}, "neighbours_ang": "1 As at 2.780, 3 As at 2.787", "move_off_the_site_ang": 0.03, "bader_charge_e": 0.61, "gap_on_a_mesh_that_misses_the_band_edges_eV": 0.44}}, {"height_ang": -4.86, "segregation_energy_eV": {"r2SCAN": 0.001}, "r2SCAN": {"without_the_guest": {"stacking": "cubic", "neighbours_ang": "4 As at 2.645", "bader_charge_e": 0.85}, "neighbours_ang": "3 As at 2.775, 1 As at 2.788", "move_off_the_site_ang": 0.01, "bader_charge_e": 0.61, "gap_on_a_mesh_that_misses_the_band_edges_eV": 0.42}}, {"height_ang": 5.73, "segregation_energy_eV": {"r2SCAN": 0.0}, "r2SCAN": {"without_the_guest": {"stacking": "cubic", "neighbours_ang": "4 As at 2.645", "bader_charge_e": 0.84}, "neighbours_ang": "3 As at 2.776, 1 As at 2.791", "move_off_the_site_ang": 0.01, "bader_charge_e": 0.61, "gap_on_a_mesh_that_misses_the_band_edges_eV": 0.41}}, {"height_ang": -8.38, "role": "the reference", "stands_at_eV": 0.0, "r2SCAN": {"without_the_guest": {"stacking": "cubic", "neighbours_ang": "4 As at 2.645", "bader_charge_e": 0.84}, "neighbours_ang": "3 As at 2.775, 1 As at 2.792", "move_off_the_site_ang": 0.01, "bader_charge_e": 0.61, "gap_on_a_mesh_that_misses_the_band_edges_eV": 0.41}}], "change_in_the_fault's_energy_for_each_percent_of_those_sites_mJ_per_m2": {"about": "It's an estimate for dilute guests spread at random, with no segregation. One part sums the energies on the 3 atomic planes of In nearest the fault, and is uncertain by about 0.1, from the reference alone. The other is from the clean fault's energies in the DFT code under biaxial strains of ±2%, as each per cent changes the lattice by +0.082%, taken as alike along all axes.", "r2SCAN": -0.8, "its_parts": {"from_the_sites": -0.9, "from_the_lattice": 0.1}}, "relaxation_volume_at_the_reference_from_the_cell's_pressure_r2SCAN_ang3": 14.1, "clean_fault_r2SCAN": {"energy_mJ_per_m2": 13.7, "expansion_along_the_normal_ang": 0.008, "volume_for_each_site_ang3": 28.51}, "perfect_crystal_r2SCAN": {"space_group": "F-43m (216)", "unstrained_cell_to_which_the_indices_refer": {"a_ang": 6.109, "b_ang": 6.109, "c_ang": 6.109, "alpha": 90.0, "beta": 90.0, "gamma": 90.0}, "bulk_modulus_at_fixed_shape_and_sites_GPa": 57, "unstrained_gap_eV": 0.09}, "structures_r2SCAN": {"about": "The atoms are those nearest the guest, in Å from it, with z along the fault's normal.", "cell_ang": [[12.959, -7.482, 0.0], [0.0, 14.964, 0.0], [0.0, 0.0, 35.287]], "at_a_height_of_-1.33_ang": ["Sb 0.000 0.000 0.000", "As -0.002 -2.605 -0.955", "As -2.258 1.301 -0.955", "As 2.257 1.303 -0.956", "As -0.002 -0.002 2.819", "In 2.178 3.769 -0.012", "In 4.353 0.002 -0.012", "In -2.180 3.768 -0.012", "In 2.173 -3.772 -0.012", "In -2.177 -3.773 -0.012", "In -4.356 0.001 -0.012", "In 2.182 1.260 3.567", "In -2.187 1.260 3.567", "In -0.002 -2.524 3.567", "In -0.001 -2.515 -3.594", "In 2.177 1.257 -3.595", "In -2.179 1.256 -3.594"], "at_the_reference": ["Sb 0.000 0.000 0.000", "As -0.001 -2.609 -0.944", "As -2.260 1.304 -0.945", "As 2.260 1.305 -0.945", "As 0.000 0.000 2.792", "In 2.174 3.771 -0.005", "In 4.353 -0.003 -0.005", "In 2.178 -3.770 -0.005", "In -2.175 3.771 -0.005", "In -2.180 -3.770 -0.005", "In -4.355 -0.003 -0.005", "In -2.183 -1.261 3.564", "In 0.000 2.521 3.564", "In 2.184 -1.261 3.564", "In 2.179 1.258 -3.584", "In -0.001 -2.516 -3.584", "In -2.180 1.258 -3.584"]}, "run_times": ["r²SCAN relaxation of the perfect crystal, in the DFT code (2 atoms): 10 s on 8 vCPUs (AMD EPYC).", "r²SCAN relaxation of a fault, with single points of it and of the perfect crystal, in the DFT code (20 atoms): 141 s on 16 vCPUs (AMD EPYC).", "a search of a guest's sites and forms on the learned potential PET-MAD (240 atoms): 114 s on 16 vCPUs (AMD EPYC).", "r²SCAN runs of the wide cell without a guest, in the DFT code, 2 runs (240 atoms): 159 to 528 s each on 16 vCPUs (AMD EPYC, AMD EPYC 9755).", "r²SCAN relaxation and single point of a guest at one site, in the DFT code, 35 runs (240 atoms): 1,028 to 3,009 s each on 16 vCPUs (AMD EPYC, AMD EPYC 9755, Intel Xeon).", "HSE06 single points on r²SCAN's structures, in the DFT code (240 atoms): 123 s on one H100.", "PBEsol search for the perfect crystal's volume, in the DFT code (2 atoms): 4 s on 8 vCPUs (AMD EPYC).", "PBEsol single points on r²SCAN's structures, in the DFT code, 3 runs (240 atoms): 223 to 624 s each on 16 vCPUs (AMD EPYC, Intel Xeon)."]}